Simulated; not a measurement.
{"formula": "Fr2BrCl7", "space_group": "I4/mmm", "property": "effective masses", "method": {"name": "r²SCAN+rVV10 without spin–orbit coupling or phonons, as the bare bands' conductivity masses, averaged over each edge's carriers at 300 K", "program": "The DFT code and BoltzTraP2 26.3.1", "known_error": "In our tests against HSE06 with spin–orbit coupling, r²SCAN's mean masses were 8% off for the electrons of 12 semiconductors and 13% off for the holes of nine, which were mostly too light."}, "notes": ["A carrier's mass is the harmonic mean over directions.", "The distance to the next band is the least at one k-point, among the states within 0.1 eV of the edge.", "Spin–orbit coupling on its heavy atoms can change the masses markedly.", "Values are capped at 50 mₑ. A heavier mass is only rough, and the interpolation's noise can make it far too light.", "Coordinates of k are in the reciprocal axes of the conventional cell.", "The remaining notes are on the crystal's structure and ground state.", "Nearly all the compounds of Fr from which the hull is built are copies of like elements' compounds, so a missing competing phase is likelier than usual.", "DFT overbinds the Cl₃⁻ ion. In our test of the free ion, Cl⁻ and Cl₂ bind by 1.07 eV in CCSD(T), but by 1.50 in r²SCAN and 1.29 in HSE06. So a crystal that holds it can seem more stable than it is, by about that difference for each ion. In our tests on three salts of Br₃⁻ and I₃⁻, which are measured from the solid halogens, r²SCAN and HSE06 differed by under 0.1 eV, against 0.6 to 0.7 for those of F₃⁻.", "The gap of a halide in r²SCAN+rVV10 is typically 25 to 35% too narrow, by our tests."], "values": {"electron_mass_mₑ": 0.94, "electron_masses_by_direction_mₑ": {"in the ab plane": 0.63, "along c": "over 50"}, "electron_density_of_states_mass_mₑ": 4.9, "effective_density_of_conduction_states_at_300_K_per_cm3": 2.7e+20, "conduction_bottom_at": "zone-boundary point k = (0.5, 0, 0.5)", "distance_to_the_next_conduction_band_eV": 0.11, "hole_mass_mₑ": 0.95, "hole_masses_by_direction_mₑ": {"in the ab plane": 0.64, "along c": 29}, "hole_density_of_states_mass_mₑ": 4.1, "effective_density_of_valence_states_at_300_K_per_cm3": 2.1e+20, "valence_top_at": "zone-boundary point k = (0.5, 0, 0.5)", "distance_to_the_next_valence_band_eV": 0.09}, "structure": {"cell": {"a": 7.676, "c": 10.927}, "sites": [["Fr", "4d", 0, 0.5, 0.25], ["Br", "2a", 0, 0, 0], ["Cl", "2b", 0, 0, 0.5], ["Cl", "4e", 0, 0, 0.2908], ["Cl", "8h", 0.2208, 0.2208, 0]], "relaxed_in": "r²SCAN+rVV10", "starting_structure": "a guess, made by putting other elements into another crystal's structure, with its cell estimated from like compounds, by learned potentials and a fit to DFT's volumes"}, "ground_state": {"method": "r²SCAN+rVV10", "program": "dft", "energy_above_hull_meV_per_atom": 40, "magnetic_order": "none"}, "notes_on_the_results": {"notes": ["Electrons, whose edge lies at the zone-boundary point k = (0.5, 0, 0.5): 0.63 mₑ in the ab plane and 1800 along c, with a harmonic mean of 0.94. Their density-of-states mass, with all bands and valleys, is 4.92 mₑ. At the edge's own wavevector, the next band lies 0.14 eV higher. Among the states within 0.1 eV of the edge, that vertical distance falls to about 0.11 eV."]}, "run_times": {"this_property": ["r²SCAN+rVV10 single point with band energies, 2 runs (10 atoms, 3×3×3 k-mesh): 27 s (bands at 1 k-point) and 41 s (bands at 27 k-points) on 4 vCPUs (Intel Xeon).", "r²SCAN+rVV10 single point with band energies, 5 runs (10 atoms, 3×3×3 k-mesh): from 23 s (bands at 150 k-points) to 49 s (bands at 320 k-points) on 16 vCPUs (Intel Xeon), summing to 3.1 min.", "BoltzTraP2, band interpolation and Boltzmann transport (10 atoms, 5 bands, 691 irreducible k-points): 18 s on 4 vCPUs (AMD EPYC).", "Together these used 55 vCPU-minutes."]}}